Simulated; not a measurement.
{"property": "local vibrational modes of a defect", "host": "diamond", "formula": "C", "defect": "Mg on a site of C paired with O on a site of C", "symbol": "Mg_C–O_C", "charge": "0", "space_group_of_the_host": "Fd-3m", "series": ["Local modes of O on a site of C paired with another defect, in diamond", "Local modes of Mg_C–O_C in diamond, by charge", "Local modes of Mg_C–O_C(0) across hosts"], "method": "Every value is calculated by DFT, and not measured, in the plane-wave PAW program VASP 6.6.1, and is in the meta-GGA r²SCAN unless it's under another method's name. The cell has 96 sites, on the lattice of r²SCAN in our DFT code, with one mean-value k-point, a cutoff of 500 eV and the PAW files C_GW_new, Mg and O_GW_new. Each run began with a rough one in PBEsol. The form and spin that it starts from were the lowest at this charge in HSE06, in a search of many sites, shapes and spins in our DFT code, on an earlier build, in which this charge is stable for some Fermi levels. That leaves out states whose carrier spreads into the host's bands. Such a search misses a lower form in about 4% of cases. r²SCAN relaxed that start, and moved the light atom (O#1) by ±0.02 Å along three axes. The other force constants began as the perfect supercell's in r²SCAN, with guessed springs for new bonds. Those that a local mode needs were then calculated, by further moves along it, until at least 95% of it lay along calculated moves. That analysis is by our own code. To compare methods, the screened hybrid HSE06 and the GGAs PBEsol and RPBE were each set to relax the defect in that cell, and to move one light atom there along its stiffest axis. All keep that one lattice. Each method's own would change its values. There is no dispersion term, spin–orbit coupling, temperature or zero-point expansion of the lattice.", "lab_check": "For modes of heavier atoms, r²SCAN passed a check against 45 measured lines in semiconductors, with none in an oxide. It found no mode for one. Its harmonic values of the rest were 2.0% off on average and 9% at worst, and its changes between defects in one host were 8% off, with the right sign in 269 of the 270 that were over 3%. HSE06 was about 2% off, and PBEsol and RPBE 3 to 4% too low. Over both H and heavier atoms, 45 isotope shifts were 4.6% off. Most of the measured lines were read in abstracts, reviews and tables, and no mode in a gap of the host's bands was among them.", "known_error": "In 95 defects in oxides, nitrides and other crystals with wide gaps, a cell of about twice this size changed local modes by 0.5% on average and 2.6% at most, but for one that relaxed otherwise. A 2×2×2 k-mesh changed those of about 120 defects by 0.2% on average and 3% at most. Harder PAW files at 950 eV changed 115 defects' modes by 0.5% on average and 7% at most. Moving every atom changed three defects' by at most 0.2%. A mode near a band's edge can count as local in one cell and not in another, and one can be missed if it's weakly localised, above all in a gap, or if it lies mostly on a displaced neighbour. Under 1,000 cm⁻¹ HSE06's values, which come from its forces, are now and then rough. ", "definitions": "A local mode here lies outside the perfect crystal's phonon bands (over 1% above their top, or in a gap and 2.5% clear of them), and has at least 30% of its kinetic energy on the light atoms and their neighbours. The defect's other atoms may have modes of their own, which are given apart, and only where they were calculated and lie over 2% above the bands. The point group is that of the atoms within about 3 Å of the defect, to 0.05 Å. Modes that it makes degenerate are given as one, at their mean, since the cell's shape and its k-points can split them, and can lower the point group too. Wavenumbers are harmonic unless they're called anharmonic, and are for each element's commonest isotope. Whether a mode shows in infrared absorption or Raman scattering isn't calculated. A light atom's force constants and own wavenumbers are with every other atom held, along its three principal axes, and aren't lines of a spectrum. Its quartiles are those of the wavenumbers among which its kinetic energy along that axis is shared once all atoms move. Inside the host's bands these are rough, since they rest mostly on the perfect crystal's force constants, and are no sharp lines. A small v is a vacancy.", "notes": ["In the search another spin lay within about 0.1 eV, so its spin is undecided.", "In r²SCAN an empty level lies only 0.24 eV above a filled one of the same spin, which can soften its modes too much."], "structure_in_r²SCAN": {"shape": "One Mg lies on a 4-fold site of C, with 1 O at 1.73 Å and 10 C at 1.84 to 2.57 Å. One O lies 0.46 Å from a 4-fold site of C, with 2 C at 1.42 to 1.43 Å and 1 Mg at 1.73 Å. Those two atoms are 1.73 Å apart.", "point_group": "C1, but within 0.15 Å of Cs", "atoms_Å": {"O#1": "0.000 0.000 0.000", "C#2": "0.841 -0.599 -0.978", "C#3": "-0.983 -0.594 0.849", "Mg#4": "-0.812 1.322 -0.765", "C#5": "-2.033 2.422 0.109", "C#6": "0.969 1.532 0.971"}, "largest_force_left_eV/Å": 0.006}, "electrons_in_r²SCAN": {"net_spin_μB": 2, "moments_in_the_atoms'_spheres_μB": {"O#1": 0.09, "Mg#4": 0.06, "C#5": 0.34, "C#6": 0.5}, "least_gap_within_one_spin_at_the_k_point_eV": 0.24, "energies_of_other_net_spins_above_it_unrelaxed_eV": {"0 μB, with every electron paired (opposed spins weren't tried, and may lie lower)": 0.57, "4 μB": 3.29}}, "top_of_the_host's_phonon_bands_in_r²SCAN": "1349 cm⁻¹, from the force constants of a perfect cell of 216 sites.", "local_modes": "In r²SCAN none was found about O#1, whose motion is shared among the host's own modes, or only weakly localised.", "light_atoms_in_r²SCAN": [{"atom": "O#1", "neighbours_Å": {"C#2": 1.422, "C#3": 1.429, "Mg#4": 1.73}, "principal_axes": [{"axis": "0.33 -0.92 0.19", "force_constant_eV/Å²": 49.0, "own_wavenumber_cm⁻¹": 913, "quartiles_cm⁻¹": [470, 980, 1100]}, {"axis": "-0.67 -0.09 0.73", "force_constant_eV/Å²": 37.5, "own_wavenumber_cm⁻¹": 798, "quartiles_cm⁻¹": [450, 750, 1020]}, {"axis": "0.66 0.37 0.65", "force_constant_eV/Å²": 18.8, "own_wavenumber_cm⁻¹": 565, "quartiles_cm⁻¹": [370, 450, 620]}]}], "own_wavenumber_of_O#1_along_its_stiffest_axis": {"by_method_cm⁻¹": {"r²SCAN": 913, "HSE06": 912, "PBEsol": 886, "RPBE": 891}, "methods'_range_as_%_of_their_mean": 3.1}, "bonds_by_method_Å": {"mean from O#1 to C#2 and C#3": {"r²SCAN": 1.425, "HSE06": 1.417, "PBEsol": 1.426, "RPBE": 1.432}}, "host_crystal": {"primitive_cell_Å": ["0.0000 1.7799 -1.7799", "-1.7799 -1.7799 0.0000", "0.0000 1.7799 1.7799"], "supercell_matrices": {"96 sites": [[2, 4, 4], [0, 4, 1], [-2, 0, 3]]}}, "run_times": ["r²SCAN relaxation, force constants and local modes, in VASP, in the small cell (96 atoms): 1,623 s on 16 vCPUs (AMD EPYC).", "HSE06 relaxation and displacements, in VASP, in the small cell (96 atoms): 931 s on 32 vCPUs (Intel Xeon).", "PBEsol relaxation and displacements, in VASP, in the small cell (96 atoms): 560 s on 16 vCPUs (Intel Xeon).", "RPBE relaxation and displacements, in VASP, in the small cell (96 atoms): 533 s on 16 vCPUs (Intel Xeon).", "r²SCAN single point at another spin, in VASP, in the small cell, 2 runs (96 atoms): 95 to 119 s each on 16 vCPUs (Intel Xeon)."]}